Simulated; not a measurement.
{"series": "Thermal ALD from Rh(CH2CHCHCH2)Cp and HCOOH", "what_changes": "the film or its face", "about": "These values are gathered from the members' own records, and the series may have further members that aren't given here. A pair of members is compared in the methods that have both. The methods disagree on it if two put it in opposite orders, each by more than any stated margin, and it's otherwise too close to tell if one is within that margin. Signs are counted likewise. A percentage is null where the mean size is within the margin. Agreement between methods doesn't show that they're right.", "quantities": [{"quantity": "the lowest temperature at which the film grows, limited or not, in K", "methods_and_checks": ["Our own mean-field simulations of thermal ALD on one face of the film, every 25 °C from 50 to 650 °C, with rate constants from plane-wave DFT: rev-vdW-DF2's structures and vibrations, and each functional's single points. Doses are 10 Pa of the precursor for 2 s and 100 Pa of each co-reactant for 10 s. optB88-vdW is close kin to rev-vdW-DF2, and RPBE has no dispersion, which can give a molecule a false barrier to landing. The model has only the film's own surface and buries free carbon only where a quantity says so, so it can miss the decomposition that ends a real window. It assumes that by-products never return, so that an uphill cycle can run, that a dose of Si or B limits itself, and that just one layer of a compound film can react in a cycle, and mixes freely. It also assumes that H and a co-reactant's own species don't crowd the precursor's, though in DFT's layers they do. Many windows rest on that, so a note gives rev-vdW-DF2's value with shared crowding where it differs. Each cycle has its own list of steps, whose choice can change a carbon-bearing precursor's growth hundreds of times, and decide whether there is any. A full layer can jam, since a step's products need their whole size in it, which can give a false lack of growth. Growth can be very sensitive to those sizes: making one residue 7% smaller cut one cycle's a hundredfold, and giving fragments that differ only in H their own sizes, in place of one, moved some onsets by over 200 K, in several functionals alike. Growth counts as the film's where it's near its composition, the precursor doesn't go on depositing with its residues, and no one foreign solid stays favoured, with over one atom a nm² of its foreign elements on the face, through all the doses (in unlimited growth, the precursor's) of the last cycle, or of most of the last ones where they swing. One usually is after some dose, so a real film may be impure. Growth doesn't count as self-limited where a longer dose of the precursor, or of a co-reactant with Al or Zn, was found to raise the deposit steeply, to several layers. All four functionals put every checked deposition from a halide, a carbonyl or RuO4 too far uphill, by about half of its enthalpy's mean size, so a lack of growth, or etching, may be false even where they agree. This model missed our pass mark against published processes (70% of each outcome right, and temperatures within 50 K, better than guessing their median and 75% in order). So did an earlier version, whose cases guided its changes. It ran at its own doses, on flat faces, and is fitted to no case, but wasn't built blind to any. Growth counted, self-limited or not, at any temperature that the paper tried, unless one foreign solid stayed favoured. The figures are rev-vdW-DF2's. Its new cases are too few for a pass. Of 6 processes that grew the metal, it grew it in 3, but all of those are just old cases with one more dose. In 6 that grew an oxide or a nitride, it grew no metal, but nothing else either. For 7 precursors, its temperatures of decomposition were a mean 219 K from the published ones (42% of the absolute temperature; +162 K with its sign), or 120 K (23%; +40 K) if their carbon can become graphite, against 85 K for guessing their median. Many of the published ones are only upper bounds, and one is disputed. On the old cases, which are no test of the changes, it grew the metal in 19 of the 24 that did (RPBE in 4, and rev-vdW-DF2 in 2 if every adsorbate crowds every other), and wrongly in 3 of the 11 that didn't. It was off by 78 K (16%; +58 K) in 18 lowest reported temperatures of growth, against 47 K for guessing, and by 267 K (50%; +255 K) in 8 of decomposition, or 126 K (24%; +37 K) with graphite, against 86 K. Temperatures outside 50 to 650 °C count as those ends, and without graphite 9 of the 15 precursors didn't decompose below 650 °C. Most of the processes that grew the metal burn the ligands of Ru, Rh or Ir, and none confirms the model's growth from a chloride, or of a silicide or an aluminide. The model also missed our pass mark on published processes for Co, Cu, Ni, Pt, W and four nitrides, with no silicide or aluminide among them. They were listed beforehand, but the model was then changed after runs on closely related cycles, and a few weren't calculated. In rev-vdW-DF2 it grew the metal in 13 of 15 that did (7 if every adsorbate crowds every other, and 4 in RPBE), though two of those were only a Cu precursor's own decomposition. The count stayed at 13 until more of nitrogen's steps were added, which made it 14, but that came after these results had been seen, so the gain is no test. It grew the metal in just 2 of 12 more that had been set aside as poorer tests. It grew a conducting nitride in 2 of 10 that did, and only from 450 °C. Of 28 that gave an oxide, another nitride or nothing, it wrongly grew the conductor in 11 (4 with that crowding), and nothing in 14. With O₂ or O₃ as the only co-reactant, all 12 processes of Co, Cu, Ni and W really gave oxides, but it gave the metal in 7. It was off by a mean 122 K (23% of the absolute temperature; +89 K with its sign) in 11 lowest reported temperatures of growth, most of all on the nitrides, against 79 K for guessing their median. In 11 temperatures of decomposition, many only bounds and none on Cu or Ni, it was off by 264 K (51%; +264 K), or 135 K (26%; +84 K) with graphite, against 66 K. Those figures count as 650 °C the 2 that didn't grow below that, and the 7 that didn't decompose (1 with graphite)."], "members": [{"member": "Rh(100)", "note": "With shared crowding, none. The cycles already deposit from 723 K in rev-vdW-DF2 (solid C), 398 K in r²SCAN+rVV10 (solid C) and 673 K in optB88-vdW (solid C), and only the favouring of that solid keeps this from counting. How much of it would form wasn't calculated. As the precursor lands, a ligand already lets go of much of its hold on the metal, so its binding includes that, and its first barriers aren't those of the whole molecule. Whether a search finds such a form is partly chance, and can make similar precursors' binding differ by over 2 eV. The precursor's carbon has no sink in the model's main runs, so any that stays shuts the face, and limits the growth by assumption. A lack of deposition by the precursor alone, or a window's upper end, is therefore no sign that it's stable. In the other limit, if its carbon can also become graphite with no barrier, which may be too easy, the precursor alone first goes on depositing at 275 °C in rev-vdW-DF2. Only bare C atoms and chains become graphite, so any other fragments can jam the face, and delay that by over 100 K. At 375 to 400 °C in rev-vdW-DF2; 400 °C in r²SCAN+rVV10; 350 to 400 and 450 °C in optB88-vdW the cycles don't settle, but swing, and their mean is given. Such swings need the model's uniform layer, and may not be real. Near or below the simulated amounts of C*, DFT's layers rebuild the face or react, so their saturation is unsure, and a real face may go on reacting.", "rev-vdW-DF2": 773.0, "r²SCAN+rVV10": 723.0, "optB88-vdW": 723.0, "RPBE": 848.0}, {"member": "Rh(111)", "note": "None up to 923 K in RPBE. The cycles already deposit from 698 K in rev-vdW-DF2 (solid C), 723 K in r²SCAN+rVV10 (solid C) and 673 K in optB88-vdW (solid C), and only the favouring of that solid keeps this from counting. How much of it would form wasn't calculated. As the precursor lands, a ligand already lets go of much of its hold on the metal, so its binding includes that, and its first barriers aren't those of the whole molecule. Whether a search finds such a form is partly chance, and can make similar precursors' binding differ by over 2 eV. The precursor's carbon has no sink in the model's main runs, so any that stays shuts the face, and limits the growth by assumption. A lack of deposition by the precursor alone, or a window's upper end, is therefore no sign that it's stable. In the other limit, if its carbon can also become graphite with no barrier, which may be too easy, the precursor alone first goes on depositing at 450 °C in rev-vdW-DF2. Only bare C atoms and chains become graphite, so any other fragments can jam the face, and delay that by over 100 K.", "rev-vdW-DF2": 748.0, "r²SCAN+rVV10": 798.0, "optB88-vdW": 723.0}, {"member": "Rh(211)", "note": "With shared crowding, none. The cycles already deposit from 573 K in rev-vdW-DF2 (solid C), 598 K in r²SCAN+rVV10 (solid C), 573 K in optB88-vdW (solid C) and 748 K in RPBE (solid C), and only the favouring of that solid keeps this from counting. How much of it would form wasn't calculated. At 400 °C rev-vdW-DF2 favours solid C after Rh(CH2CHCHCH2)Cp, by 1.11 eV an atom. The model keeps such atoms on top, for another dose to remove, so a real film may be less pure, or that solid. In the model all sites are alike, and each fragment and top has the best place that was found, so on this face every site can act as the step's edge, and the terraces have no paths of their own. As the precursor lands, a ligand already lets go of much of its hold on the metal, so its binding includes that, and its first barriers aren't those of the whole molecule. Whether a search finds such a form is partly chance, and can make similar precursors' binding differ by over 2 eV. The precursor's carbon has no sink in the model's main runs, so any that stays shuts the face, and limits the growth by assumption. A lack of deposition by the precursor alone, or a window's upper end, is therefore no sign that it's stable. In the other limit, if its carbon can also become graphite with no barrier, which may be too easy, the precursor alone first goes on depositing at 325 °C in rev-vdW-DF2. Only bare C atoms and chains become graphite, so any other fragments can jam the face, and delay that by over 100 K. At 300 to 350 °C in rev-vdW-DF2 the cycles don't settle, but swing, and their mean is given. Such swings need the model's uniform layer, and may not be real.", "rev-vdW-DF2": 648.0, "r²SCAN+rVV10": 648.0, "optB88-vdW": 648.0, "RPBE": 798.0}], "agreement": {"margin": 25.0, "all methods but RPBE": {"on_each_member's_sign": {"agree": 3, "disagree": 0}, "on_each_pair's_order": {"agree": 2, "disagree": 0, "too_close_to_tell": 1}}, "all methods": {"on_each_member's_sign": {"agree": 3, "disagree": 0}, "on_each_pair's_order": {"agree": 2, "disagree": 0, "too_close_to_tell": 1}}, "r²SCAN+rVV10 against rev-vdW-DF2": {"on_each_member's_sign": {"agree": 3, "disagree": 0}, "on_each_pair's_order": {"agree": 2, "disagree": 0, "too_close_to_tell": 1}, "mean_difference": 0.0, "mean_absolute_difference_as_percent_of_the_mean_size": 4.6, "mean_absolute_difference_in_changes_between_members_as_percent_of_their_mean_size": 80.0}, "optB88-vdW against rev-vdW-DF2": {"on_each_member's_sign": {"agree": 3, "disagree": 0}, "on_each_pair's_order": {"agree": 2, "disagree": 0, "too_close_to_tell": 1}, "mean_difference": -25.0, "mean_absolute_difference_as_percent_of_the_mean_size": 3.5, "mean_absolute_difference_in_changes_between_members_as_percent_of_their_mean_size": 40.0}, "RPBE against rev-vdW-DF2": {"on_each_member's_sign": {"agree": 2, "disagree": 0}, "on_each_pair's_order": {"agree": 1, "disagree": 0}, "mean_difference": 112.0, "mean_absolute_difference_as_percent_of_the_mean_size": 15.8, "mean_absolute_difference_in_changes_between_members_as_percent_of_their_mean_size": 60.0}}}, {"quantity": "the lowest temperature at which one dose of the precursor by itself leaves a C atom a nm² in broken ligands, in K", "methods_and_checks": ["Our own mean-field simulations of thermal ALD on one face of the film, every 25 °C from 50 to 650 °C, with rate constants from plane-wave DFT: rev-vdW-DF2's structures and vibrations, and each functional's single points. Doses are 10 Pa of the precursor for 2 s and 100 Pa of each co-reactant for 10 s. optB88-vdW is close kin to rev-vdW-DF2, and RPBE has no dispersion, which can give a molecule a false barrier to landing. The model has only the film's own surface and buries free carbon only where a quantity says so, so it can miss the decomposition that ends a real window. It assumes that by-products never return, so that an uphill cycle can run, that a dose of Si or B limits itself, and that just one layer of a compound film can react in a cycle, and mixes freely. It also assumes that H and a co-reactant's own species don't crowd the precursor's, though in DFT's layers they do. Many windows rest on that, so a note gives rev-vdW-DF2's value with shared crowding where it differs. Each cycle has its own list of steps, whose choice can change a carbon-bearing precursor's growth hundreds of times, and decide whether there is any. A full layer can jam, since a step's products need their whole size in it, which can give a false lack of growth. Growth can be very sensitive to those sizes: making one residue 7% smaller cut one cycle's a hundredfold, and giving fragments that differ only in H their own sizes, in place of one, moved some onsets by over 200 K, in several functionals alike. Growth counts as the film's where it's near its composition, the precursor doesn't go on depositing with its residues, and no one foreign solid stays favoured, with over one atom a nm² of its foreign elements on the face, through all the doses (in unlimited growth, the precursor's) of the last cycle, or of most of the last ones where they swing. One usually is after some dose, so a real film may be impure. Growth doesn't count as self-limited where a longer dose of the precursor, or of a co-reactant with Al or Zn, was found to raise the deposit steeply, to several layers. All four functionals put every checked deposition from a halide, a carbonyl or RuO4 too far uphill, by about half of its enthalpy's mean size, so a lack of growth, or etching, may be false even where they agree. This model missed our pass mark against published processes (70% of each outcome right, and temperatures within 50 K, better than guessing their median and 75% in order). So did an earlier version, whose cases guided its changes. It ran at its own doses, on flat faces, and is fitted to no case, but wasn't built blind to any. Growth counted, self-limited or not, at any temperature that the paper tried, unless one foreign solid stayed favoured. The figures are rev-vdW-DF2's. Its new cases are too few for a pass. Of 6 processes that grew the metal, it grew it in 3, but all of those are just old cases with one more dose. In 6 that grew an oxide or a nitride, it grew no metal, but nothing else either. For 7 precursors, its temperatures of decomposition were a mean 219 K from the published ones (42% of the absolute temperature; +162 K with its sign), or 120 K (23%; +40 K) if their carbon can become graphite, against 85 K for guessing their median. Many of the published ones are only upper bounds, and one is disputed. On the old cases, which are no test of the changes, it grew the metal in 19 of the 24 that did (RPBE in 4, and rev-vdW-DF2 in 2 if every adsorbate crowds every other), and wrongly in 3 of the 11 that didn't. It was off by 78 K (16%; +58 K) in 18 lowest reported temperatures of growth, against 47 K for guessing, and by 267 K (50%; +255 K) in 8 of decomposition, or 126 K (24%; +37 K) with graphite, against 86 K. Temperatures outside 50 to 650 °C count as those ends, and without graphite 9 of the 15 precursors didn't decompose below 650 °C. Most of the processes that grew the metal burn the ligands of Ru, Rh or Ir, and none confirms the model's growth from a chloride, or of a silicide or an aluminide. The model also missed our pass mark on published processes for Co, Cu, Ni, Pt, W and four nitrides, with no silicide or aluminide among them. They were listed beforehand, but the model was then changed after runs on closely related cycles, and a few weren't calculated. In rev-vdW-DF2 it grew the metal in 13 of 15 that did (7 if every adsorbate crowds every other, and 4 in RPBE), though two of those were only a Cu precursor's own decomposition. The count stayed at 13 until more of nitrogen's steps were added, which made it 14, but that came after these results had been seen, so the gain is no test. It grew the metal in just 2 of 12 more that had been set aside as poorer tests. It grew a conducting nitride in 2 of 10 that did, and only from 450 °C. Of 28 that gave an oxide, another nitride or nothing, it wrongly grew the conductor in 11 (4 with that crowding), and nothing in 14. With O₂ or O₃ as the only co-reactant, all 12 processes of Co, Cu, Ni and W really gave oxides, but it gave the metal in 7. It was off by a mean 122 K (23% of the absolute temperature; +89 K with its sign) in 11 lowest reported temperatures of growth, most of all on the nitrides, against 79 K for guessing their median. In 11 temperatures of decomposition, many only bounds and none on Cu or Ni, it was off by 264 K (51%; +264 K), or 135 K (26%; +84 K) with graphite, against 66 K. Those figures count as 650 °C the 2 that didn't grow below that, and the 7 that didn't decompose (1 with graphite)."], "members": [{"member": "Rh(100)", "note": "Perhaps lower in rev-vdW-DF2, r²SCAN+rVV10, optB88-vdW and RPBE. As the precursor lands, a ligand already lets go of much of its hold on the metal, so its binding includes that, and its first barriers aren't those of the whole molecule. Whether a search finds such a form is partly chance, and can make similar precursors' binding differ by over 2 eV. The precursor's carbon has no sink in the model's main runs, so any that stays shuts the face, and limits the growth by assumption. A lack of deposition by the precursor alone, or a window's upper end, is therefore no sign that it's stable. In the other limit, if its carbon can also become graphite with no barrier, which may be too easy, the precursor alone first goes on depositing at 275 °C in rev-vdW-DF2. Only bare C atoms and chains become graphite, so any other fragments can jam the face, and delay that by over 100 K. Near or below the simulated amounts of C*, DFT's layers rebuild the face or react, so their saturation is unsure, and a real face may go on reacting.", "rev-vdW-DF2": 323.0, "r²SCAN+rVV10": 323.0, "optB88-vdW": 323.0, "RPBE": 323.0}, {"member": "Rh(111)", "note": "Perhaps lower in rev-vdW-DF2, r²SCAN+rVV10, optB88-vdW and RPBE. As the precursor lands, a ligand already lets go of much of its hold on the metal, so its binding includes that, and its first barriers aren't those of the whole molecule. Whether a search finds such a form is partly chance, and can make similar precursors' binding differ by over 2 eV. The precursor's carbon has no sink in the model's main runs, so any that stays shuts the face, and limits the growth by assumption. A lack of deposition by the precursor alone, or a window's upper end, is therefore no sign that it's stable. In the other limit, if its carbon can also become graphite with no barrier, which may be too easy, the precursor alone first goes on depositing at 450 °C in rev-vdW-DF2. Only bare C atoms and chains become graphite, so any other fragments can jam the face, and delay that by over 100 K.", "rev-vdW-DF2": 323.0, "r²SCAN+rVV10": 323.0, "optB88-vdW": 323.0, "RPBE": 323.0}, {"member": "Rh(211)", "note": "Perhaps lower in rev-vdW-DF2, r²SCAN+rVV10 and optB88-vdW. In the model all sites are alike, and each fragment and top has the best place that was found, so on this face every site can act as the step's edge, and the terraces have no paths of their own. As the precursor lands, a ligand already lets go of much of its hold on the metal, so its binding includes that, and its first barriers aren't those of the whole molecule. Whether a search finds such a form is partly chance, and can make similar precursors' binding differ by over 2 eV. The precursor's carbon has no sink in the model's main runs, so any that stays shuts the face, and limits the growth by assumption. A lack of deposition by the precursor alone, or a window's upper end, is therefore no sign that it's stable. In the other limit, if its carbon can also become graphite with no barrier, which may be too easy, the precursor alone first goes on depositing at 325 °C in rev-vdW-DF2. Only bare C atoms and chains become graphite, so any other fragments can jam the face, and delay that by over 100 K.", "rev-vdW-DF2": 323.0, "r²SCAN+rVV10": 323.0, "optB88-vdW": 323.0, "RPBE": 348.0}], "agreement": {"margin": 25.0, "all methods but RPBE": {"on_each_member's_sign": {"agree": 3, "disagree": 0}, "on_each_pair's_order": {"agree": 0, "disagree": 0, "too_close_to_tell": 3}}, "all methods": {"on_each_member's_sign": {"agree": 3, "disagree": 0}, "on_each_pair's_order": {"agree": 0, "disagree": 0, "too_close_to_tell": 3}}, "r²SCAN+rVV10 against rev-vdW-DF2": {"on_each_member's_sign": {"agree": 3, "disagree": 0}, "on_each_pair's_order": {"agree": 0, "disagree": 0, "too_close_to_tell": 3}, "mean_difference": 0.0, "mean_absolute_difference_as_percent_of_the_mean_size": 0.0, "mean_absolute_difference_in_changes_between_members_as_percent_of_their_mean_size": null}, "optB88-vdW against rev-vdW-DF2": {"on_each_member's_sign": {"agree": 3, "disagree": 0}, "on_each_pair's_order": {"agree": 0, "disagree": 0, "too_close_to_tell": 3}, "mean_difference": 0.0, "mean_absolute_difference_as_percent_of_the_mean_size": 0.0, "mean_absolute_difference_in_changes_between_members_as_percent_of_their_mean_size": null}, "RPBE against rev-vdW-DF2": {"on_each_member's_sign": {"agree": 3, "disagree": 0}, "on_each_pair's_order": {"agree": 0, "disagree": 0, "too_close_to_tell": 3}, "mean_difference": 8.33, "mean_absolute_difference_as_percent_of_the_mean_size": 2.6, "mean_absolute_difference_in_changes_between_members_as_percent_of_their_mean_size": null}}}, {"quantity": "the lowest temperature at which the precursor by itself goes on depositing if its carbon can also become graphite with no barrier, in K", "methods_and_checks": ["Our own mean-field simulations of thermal ALD on one face of the film, every 25 °C from 50 to 650 °C, with rate constants from plane-wave DFT: rev-vdW-DF2's structures and vibrations, and each functional's single points. Doses are 10 Pa of the precursor for 2 s and 100 Pa of each co-reactant for 10 s. optB88-vdW is close kin to rev-vdW-DF2, and RPBE has no dispersion, which can give a molecule a false barrier to landing. The model has only the film's own surface and buries free carbon only where a quantity says so, so it can miss the decomposition that ends a real window. It assumes that by-products never return, so that an uphill cycle can run, that a dose of Si or B limits itself, and that just one layer of a compound film can react in a cycle, and mixes freely. It also assumes that H and a co-reactant's own species don't crowd the precursor's, though in DFT's layers they do. Many windows rest on that, so a note gives rev-vdW-DF2's value with shared crowding where it differs. Each cycle has its own list of steps, whose choice can change a carbon-bearing precursor's growth hundreds of times, and decide whether there is any. A full layer can jam, since a step's products need their whole size in it, which can give a false lack of growth. Growth can be very sensitive to those sizes: making one residue 7% smaller cut one cycle's a hundredfold, and giving fragments that differ only in H their own sizes, in place of one, moved some onsets by over 200 K, in several functionals alike. Growth counts as the film's where it's near its composition, the precursor doesn't go on depositing with its residues, and no one foreign solid stays favoured, with over one atom a nm² of its foreign elements on the face, through all the doses (in unlimited growth, the precursor's) of the last cycle, or of most of the last ones where they swing. One usually is after some dose, so a real film may be impure. Growth doesn't count as self-limited where a longer dose of the precursor, or of a co-reactant with Al or Zn, was found to raise the deposit steeply, to several layers. All four functionals put every checked deposition from a halide, a carbonyl or RuO4 too far uphill, by about half of its enthalpy's mean size, so a lack of growth, or etching, may be false even where they agree. This model missed our pass mark against published processes (70% of each outcome right, and temperatures within 50 K, better than guessing their median and 75% in order). So did an earlier version, whose cases guided its changes. It ran at its own doses, on flat faces, and is fitted to no case, but wasn't built blind to any. Growth counted, self-limited or not, at any temperature that the paper tried, unless one foreign solid stayed favoured. The figures are rev-vdW-DF2's. Its new cases are too few for a pass. Of 6 processes that grew the metal, it grew it in 3, but all of those are just old cases with one more dose. In 6 that grew an oxide or a nitride, it grew no metal, but nothing else either. For 7 precursors, its temperatures of decomposition were a mean 219 K from the published ones (42% of the absolute temperature; +162 K with its sign), or 120 K (23%; +40 K) if their carbon can become graphite, against 85 K for guessing their median. Many of the published ones are only upper bounds, and one is disputed. On the old cases, which are no test of the changes, it grew the metal in 19 of the 24 that did (RPBE in 4, and rev-vdW-DF2 in 2 if every adsorbate crowds every other), and wrongly in 3 of the 11 that didn't. It was off by 78 K (16%; +58 K) in 18 lowest reported temperatures of growth, against 47 K for guessing, and by 267 K (50%; +255 K) in 8 of decomposition, or 126 K (24%; +37 K) with graphite, against 86 K. Temperatures outside 50 to 650 °C count as those ends, and without graphite 9 of the 15 precursors didn't decompose below 650 °C. Most of the processes that grew the metal burn the ligands of Ru, Rh or Ir, and none confirms the model's growth from a chloride, or of a silicide or an aluminide. The model also missed our pass mark on published processes for Co, Cu, Ni, Pt, W and four nitrides, with no silicide or aluminide among them. They were listed beforehand, but the model was then changed after runs on closely related cycles, and a few weren't calculated. In rev-vdW-DF2 it grew the metal in 13 of 15 that did (7 if every adsorbate crowds every other, and 4 in RPBE), though two of those were only a Cu precursor's own decomposition. The count stayed at 13 until more of nitrogen's steps were added, which made it 14, but that came after these results had been seen, so the gain is no test. It grew the metal in just 2 of 12 more that had been set aside as poorer tests. It grew a conducting nitride in 2 of 10 that did, and only from 450 °C. Of 28 that gave an oxide, another nitride or nothing, it wrongly grew the conductor in 11 (4 with that crowding), and nothing in 14. With O₂ or O₃ as the only co-reactant, all 12 processes of Co, Cu, Ni and W really gave oxides, but it gave the metal in 7. It was off by a mean 122 K (23% of the absolute temperature; +89 K with its sign) in 11 lowest reported temperatures of growth, most of all on the nitrides, against 79 K for guessing their median. In 11 temperatures of decomposition, many only bounds and none on Cu or Ni, it was off by 264 K (51%; +264 K), or 135 K (26%; +84 K) with graphite, against 66 K. Those figures count as 650 °C the 2 that didn't grow below that, and the 7 that didn't decompose (1 with graphite)."], "members": [{"member": "Rh(100)", "note": "As the precursor lands, a ligand already lets go of much of its hold on the metal, so its binding includes that, and its first barriers aren't those of the whole molecule. Whether a search finds such a form is partly chance, and can make similar precursors' binding differ by over 2 eV. The precursor's carbon has no sink in the model's main runs, so any that stays shuts the face, and limits the growth by assumption. A lack of deposition by the precursor alone, or a window's upper end, is therefore no sign that it's stable. In the other limit, if its carbon can also become graphite with no barrier, which may be too easy, the precursor alone first goes on depositing at 275 °C in rev-vdW-DF2. Only bare C atoms and chains become graphite, so any other fragments can jam the face, and delay that by over 100 K. Near or below the simulated amounts of C*, DFT's layers rebuild the face or react, so their saturation is unsure, and a real face may go on reacting.", "rev-vdW-DF2": 548.0, "r²SCAN+rVV10": 623.0, "optB88-vdW": 473.0, "RPBE": 473.0}, {"member": "Rh(111)", "note": "As the precursor lands, a ligand already lets go of much of its hold on the metal, so its binding includes that, and its first barriers aren't those of the whole molecule. Whether a search finds such a form is partly chance, and can make similar precursors' binding differ by over 2 eV. The precursor's carbon has no sink in the model's main runs, so any that stays shuts the face, and limits the growth by assumption. A lack of deposition by the precursor alone, or a window's upper end, is therefore no sign that it's stable. In the other limit, if its carbon can also become graphite with no barrier, which may be too easy, the precursor alone first goes on depositing at 450 °C in rev-vdW-DF2. Only bare C atoms and chains become graphite, so any other fragments can jam the face, and delay that by over 100 K.", "rev-vdW-DF2": 723.0, "r²SCAN+rVV10": 773.0, "optB88-vdW": 723.0, "RPBE": 648.0}, {"member": "Rh(211)", "note": "With shared crowding, 473 K. In the model all sites are alike, and each fragment and top has the best place that was found, so on this face every site can act as the step's edge, and the terraces have no paths of their own. As the precursor lands, a ligand already lets go of much of its hold on the metal, so its binding includes that, and its first barriers aren't those of the whole molecule. Whether a search finds such a form is partly chance, and can make similar precursors' binding differ by over 2 eV. The precursor's carbon has no sink in the model's main runs, so any that stays shuts the face, and limits the growth by assumption. A lack of deposition by the precursor alone, or a window's upper end, is therefore no sign that it's stable. In the other limit, if its carbon can also become graphite with no barrier, which may be too easy, the precursor alone first goes on depositing at 325 °C in rev-vdW-DF2. Only bare C atoms and chains become graphite, so any other fragments can jam the face, and delay that by over 100 K.", "rev-vdW-DF2": 598.0, "r²SCAN+rVV10": 648.0, "optB88-vdW": 623.0, "RPBE": 523.0}], "agreement": {"margin": 25.0, "all methods but RPBE": {"on_each_member's_sign": {"agree": 3, "disagree": 0}, "on_each_pair's_order": {"agree": 2, "disagree": 0, "too_close_to_tell": 1}}, "all methods": {"on_each_member's_sign": {"agree": 3, "disagree": 0}, "on_each_pair's_order": {"agree": 2, "disagree": 0, "too_close_to_tell": 1}}, "r²SCAN+rVV10 against rev-vdW-DF2": {"on_each_member's_sign": {"agree": 3, "disagree": 0}, "on_each_pair's_order": {"agree": 2, "disagree": 0, "too_close_to_tell": 1}, "mean_difference": 58.3, "mean_absolute_difference_as_percent_of_the_mean_size": 9.4, "mean_absolute_difference_in_changes_between_members_as_percent_of_their_mean_size": 14.3}, "optB88-vdW against rev-vdW-DF2": {"on_each_member's_sign": {"agree": 3, "disagree": 0}, "on_each_pair's_order": {"agree": 3, "disagree": 0}, "mean_difference": -16.7, "mean_absolute_difference_as_percent_of_the_mean_size": 5.4, "mean_absolute_difference_in_changes_between_members_as_percent_of_their_mean_size": 57.1}, "RPBE against rev-vdW-DF2": {"on_each_member's_sign": {"agree": 3, "disagree": 0}, "on_each_pair's_order": {"agree": 3, "disagree": 0}, "mean_difference": -75.0, "mean_absolute_difference_as_percent_of_the_mean_size": 12.0, "mean_absolute_difference_in_changes_between_members_as_percent_of_their_mean_size": 0.0}}}, {"quantity": "the width of the film's window of self-limited growth up to 400 °C, in K (25 for each temperature in it)", "methods_and_checks": ["Our own mean-field simulations of thermal ALD on one face of the film, every 25 °C from 50 to 650 °C, with rate constants from plane-wave DFT: rev-vdW-DF2's structures and vibrations, and each functional's single points. Doses are 10 Pa of the precursor for 2 s and 100 Pa of each co-reactant for 10 s. optB88-vdW is close kin to rev-vdW-DF2, and RPBE has no dispersion, which can give a molecule a false barrier to landing. The model has only the film's own surface and buries free carbon only where a quantity says so, so it can miss the decomposition that ends a real window. It assumes that by-products never return, so that an uphill cycle can run, that a dose of Si or B limits itself, and that just one layer of a compound film can react in a cycle, and mixes freely. It also assumes that H and a co-reactant's own species don't crowd the precursor's, though in DFT's layers they do. Many windows rest on that, so a note gives rev-vdW-DF2's value with shared crowding where it differs. Each cycle has its own list of steps, whose choice can change a carbon-bearing precursor's growth hundreds of times, and decide whether there is any. A full layer can jam, since a step's products need their whole size in it, which can give a false lack of growth. Growth can be very sensitive to those sizes: making one residue 7% smaller cut one cycle's a hundredfold, and giving fragments that differ only in H their own sizes, in place of one, moved some onsets by over 200 K, in several functionals alike. Growth counts as the film's where it's near its composition, the precursor doesn't go on depositing with its residues, and no one foreign solid stays favoured, with over one atom a nm² of its foreign elements on the face, through all the doses (in unlimited growth, the precursor's) of the last cycle, or of most of the last ones where they swing. One usually is after some dose, so a real film may be impure. Growth doesn't count as self-limited where a longer dose of the precursor, or of a co-reactant with Al or Zn, was found to raise the deposit steeply, to several layers. All four functionals put every checked deposition from a halide, a carbonyl or RuO4 too far uphill, by about half of its enthalpy's mean size, so a lack of growth, or etching, may be false even where they agree. This model missed our pass mark against published processes (70% of each outcome right, and temperatures within 50 K, better than guessing their median and 75% in order). So did an earlier version, whose cases guided its changes. It ran at its own doses, on flat faces, and is fitted to no case, but wasn't built blind to any. Growth counted, self-limited or not, at any temperature that the paper tried, unless one foreign solid stayed favoured. The figures are rev-vdW-DF2's. Its new cases are too few for a pass. Of 6 processes that grew the metal, it grew it in 3, but all of those are just old cases with one more dose. In 6 that grew an oxide or a nitride, it grew no metal, but nothing else either. For 7 precursors, its temperatures of decomposition were a mean 219 K from the published ones (42% of the absolute temperature; +162 K with its sign), or 120 K (23%; +40 K) if their carbon can become graphite, against 85 K for guessing their median. Many of the published ones are only upper bounds, and one is disputed. On the old cases, which are no test of the changes, it grew the metal in 19 of the 24 that did (RPBE in 4, and rev-vdW-DF2 in 2 if every adsorbate crowds every other), and wrongly in 3 of the 11 that didn't. It was off by 78 K (16%; +58 K) in 18 lowest reported temperatures of growth, against 47 K for guessing, and by 267 K (50%; +255 K) in 8 of decomposition, or 126 K (24%; +37 K) with graphite, against 86 K. Temperatures outside 50 to 650 °C count as those ends, and without graphite 9 of the 15 precursors didn't decompose below 650 °C. Most of the processes that grew the metal burn the ligands of Ru, Rh or Ir, and none confirms the model's growth from a chloride, or of a silicide or an aluminide. The model also missed our pass mark on published processes for Co, Cu, Ni, Pt, W and four nitrides, with no silicide or aluminide among them. They were listed beforehand, but the model was then changed after runs on closely related cycles, and a few weren't calculated. In rev-vdW-DF2 it grew the metal in 13 of 15 that did (7 if every adsorbate crowds every other, and 4 in RPBE), though two of those were only a Cu precursor's own decomposition. The count stayed at 13 until more of nitrogen's steps were added, which made it 14, but that came after these results had been seen, so the gain is no test. It grew the metal in just 2 of 12 more that had been set aside as poorer tests. It grew a conducting nitride in 2 of 10 that did, and only from 450 °C. Of 28 that gave an oxide, another nitride or nothing, it wrongly grew the conductor in 11 (4 with that crowding), and nothing in 14. With O₂ or O₃ as the only co-reactant, all 12 processes of Co, Cu, Ni and W really gave oxides, but it gave the metal in 7. It was off by a mean 122 K (23% of the absolute temperature; +89 K with its sign) in 11 lowest reported temperatures of growth, most of all on the nitrides, against 79 K for guessing their median. In 11 temperatures of decomposition, many only bounds and none on Cu or Ni, it was off by 264 K (51%; +264 K), or 135 K (26%; +84 K) with graphite, against 66 K. Those figures count as 650 °C the 2 that didn't grow below that, and the 7 that didn't decompose (1 with graphite)."], "members": [{"member": "Rh(100)", "note": "As the precursor lands, a ligand already lets go of much of its hold on the metal, so its binding includes that, and its first barriers aren't those of the whole molecule. Whether a search finds such a form is partly chance, and can make similar precursors' binding differ by over 2 eV. The precursor's carbon has no sink in the model's main runs, so any that stays shuts the face, and limits the growth by assumption. A lack of deposition by the precursor alone, or a window's upper end, is therefore no sign that it's stable. In the other limit, if its carbon can also become graphite with no barrier, which may be too easy, the precursor alone first goes on depositing at 275 °C in rev-vdW-DF2. Only bare C atoms and chains become graphite, so any other fragments can jam the face, and delay that by over 100 K. At 375 to 400 °C in rev-vdW-DF2; 400 °C in r²SCAN+rVV10; 350 to 400 and 450 °C in optB88-vdW the cycles don't settle, but swing, and their mean is given. Such swings need the model's uniform layer, and may not be real. Near or below the simulated amounts of C*, DFT's layers rebuild the face or react, so their saturation is unsure, and a real face may go on reacting.", "rev-vdW-DF2": 0.0, "r²SCAN+rVV10": 0.0, "optB88-vdW": 0.0, "RPBE": 0.0}, {"member": "Rh(111)", "note": "As the precursor lands, a ligand already lets go of much of its hold on the metal, so its binding includes that, and its first barriers aren't those of the whole molecule. Whether a search finds such a form is partly chance, and can make similar precursors' binding differ by over 2 eV. The precursor's carbon has no sink in the model's main runs, so any that stays shuts the face, and limits the growth by assumption. A lack of deposition by the precursor alone, or a window's upper end, is therefore no sign that it's stable. In the other limit, if its carbon can also become graphite with no barrier, which may be too easy, the precursor alone first goes on depositing at 450 °C in rev-vdW-DF2. Only bare C atoms and chains become graphite, so any other fragments can jam the face, and delay that by over 100 K.", "rev-vdW-DF2": 0.0, "r²SCAN+rVV10": 0.0, "optB88-vdW": 0.0, "RPBE": 0.0}, {"member": "Rh(211)", "note": "With shared crowding, 0 K. The precursor's own deposition leaves 0 K of rev-vdW-DF2's window if its carbon can also become graphite with no barrier. At 400 °C rev-vdW-DF2 favours solid C after Rh(CH2CHCHCH2)Cp, by 1.11 eV an atom. The model keeps such atoms on top, for another dose to remove, so a real film may be less pure, or that solid. In the model all sites are alike, and each fragment and top has the best place that was found, so on this face every site can act as the step's edge, and the terraces have no paths of their own. As the precursor lands, a ligand already lets go of much of its hold on the metal, so its binding includes that, and its first barriers aren't those of the whole molecule. Whether a search finds such a form is partly chance, and can make similar precursors' binding differ by over 2 eV. The precursor's carbon has no sink in the model's main runs, so any that stays shuts the face, and limits the growth by assumption. A lack of deposition by the precursor alone, or a window's upper end, is therefore no sign that it's stable. In the other limit, if its carbon can also become graphite with no barrier, which may be too easy, the precursor alone first goes on depositing at 325 °C in rev-vdW-DF2. Only bare C atoms and chains become graphite, so any other fragments can jam the face, and delay that by over 100 K. At 300 to 350 °C in rev-vdW-DF2 the cycles don't settle, but swing, and their mean is given. Such swings need the model's uniform layer, and may not be real.", "rev-vdW-DF2": 50.0, "r²SCAN+rVV10": 50.0, "optB88-vdW": 50.0, "RPBE": 0.0}], "agreement": {"margin": 25.0, "all methods but RPBE": {"on_each_member's_sign": {"agree": 1, "disagree": 0, "too_close_to_tell": 2}, "on_each_pair's_order": {"agree": 2, "disagree": 0, "too_close_to_tell": 1}}, "all methods": {"on_each_member's_sign": {"agree": 0, "disagree": 0, "too_close_to_tell": 3}, "on_each_pair's_order": {"agree": 0, "disagree": 0, "too_close_to_tell": 3}}, "r²SCAN+rVV10 against rev-vdW-DF2": {"on_each_member's_sign": {"agree": 1, "disagree": 0, "too_close_to_tell": 2}, "on_each_pair's_order": {"agree": 2, "disagree": 0, "too_close_to_tell": 1}, "mean_difference": 0.0, "mean_absolute_difference_as_percent_of_the_mean_size": null, "mean_absolute_difference_in_changes_between_members_as_percent_of_their_mean_size": 0.0}, "optB88-vdW against rev-vdW-DF2": {"on_each_member's_sign": {"agree": 1, "disagree": 0, "too_close_to_tell": 2}, "on_each_pair's_order": {"agree": 2, "disagree": 0, "too_close_to_tell": 1}, "mean_difference": 0.0, "mean_absolute_difference_as_percent_of_the_mean_size": null, "mean_absolute_difference_in_changes_between_members_as_percent_of_their_mean_size": 0.0}, "RPBE against rev-vdW-DF2": {"on_each_member's_sign": {"agree": 0, "disagree": 0, "too_close_to_tell": 3}, "on_each_pair's_order": {"agree": 0, "disagree": 0, "too_close_to_tell": 3}, "mean_difference": -16.7, "mean_absolute_difference_as_percent_of_the_mean_size": null, "mean_absolute_difference_in_changes_between_members_as_percent_of_their_mean_size": 100.0}}}]}